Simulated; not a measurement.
{"material": "R-3m CuRhO₂(01-12) on Fm-3m MgO(100)", "family": "junctions of semiconductors and insulators", "design": {"substrate": "MgO", "film": "CuRhO2", "fit": 1}, "method": "One abrupt interface between two stoichiometric slabs in vacuum, at 0 K, with the film strained to the substrate. Each crystal was relaxed beforehand in r²SCAN+rVV10 in VASP. The learned potential PET-MAD ranked its faces and endings, and with D3 chose the arrangement, and but for a ferromagnet set the film's thinning and inner displacements and each slab's far face, which DFT holds as they are. r²SCAN+rVV10 in our DFT code (PAW, 480 eV, dipole correction) relaxed up to 6 Å on each side of the interface, and the same atoms of each slab alone, for up to three pairs of endings. The values are those of the pair with the highest work of separation less what its two cuts cost in the potential. Band edges are those of the unstrained bulk crystals in HSE06, plus any spin–orbit shift from r²SCAN in VASP, lined up by the atoms' potentials in each slab's middle, and followed to the interface along any field there.", "check_against_measurements": {"summary": "The valence offsets were compared with published measurements on 103 pairs, whatever face was measured, and the conduction offsets on 40, many of them derived from measured gaps. They were 0.91 and 0.93 eV off (root mean square). Half of the valence offsets were within 0.38 eV, but 19 missed by over 1 eV, and the worst by 3.9 eV. Sorted afterwards, those with a face that is said to be made neutral by a partly filled plane, or with a warning of a field, did no better than predicting no change, and those with a gap of over 6 eV were about 1.2 eV off. The work and the dipole are unchecked. About a fifth of the library was added after this comparison: most of its magnets, ordered alloys and semimetals, every crystal of over 24 atoms, and those with Pr, Nd or a noble gas.", "properties": {"valence offset": {"bar": "missed, with a mean error in a change of 0.92 eV, against a bar of 0.35 and 1.76 for predicting no change", "least_change_taken_as_resolved": "0.95 eV"}, "conduction offset": {"bar": "missed, with a mean error in a change of 0.70 eV, against a bar of 0.35 and 1.42 for predicting no change", "least_change_taken_as_resolved": "0.95 eV"}}}, "known_limit": "Our DFT code often warns that a k-mesh, which is shifted off Γ, lacks the crystal's symmetry. For 107 bulk crystals with that warning, the HSE06 gaps were within 0.1 eV of VASP's. Its effect on the slabs is untested.", "warnings": ["Nothing tests whether the two crystals would react, or whether this interface could be grown. Other faces, endings or oxygen contents can give very different values."], "substrate": {"formula": "MgO", "space_group": "Fm-3m", "lattice_lengths_A": [4.185, 4.185, 4.185], "face": "(100)", "cells_in_the_ending": 1, "outer_planes_before_relaxing": "MgO, MgO at 2.1 Å", "hse06_gap_eV": 6.69, "spin_orbit_coupling_included": false, "bare_ionisation_energy_eV": 6.32, "bare_electron_affinity_eV": -0.37}, "film": {"formula": "CuRhO2", "space_group": "R-3m", "lattice_lengths_A": [3.072, 3.072, 17.074], "face": "(01-12)", "cells_in_the_ending": 1, "outer_planes_before_relaxing": "O, CuRh at 0.5 Å, O at 1.1 Å, O at 2.5 Å", "hse06_gap_eV": 2.29, "spin_orbit_coupling_included": true, "bare_ionisation_energy_eV": 5.9, "bare_electron_affinity_eV": 3.61}, "fit": "1 cell of CuRhO₂(01-12) on 2 of MgO(100), with [2-1-10] along [011], in 17.5 Å² and 72 atoms; the film is strained by −0.7% and −3.7% in the plane and +2.1% along its normal", "values": {"valence_offset_eV": 1.91, "conduction_offset_eV": -2.5, "work_of_separation_J_per_m2": 1.93, "shortest_distance_across_A": 1.97, "interface_dipole_eV": 1.48, "alignment": "straddling (type I), with the lower conduction edge in CuRhO₂ and the higher valence edge in CuRhO₂"}, "standard_errors": {}, "definitions": {"valence_offset_eV": "The film's valence edge less the substrate's.", "conduction_offset_eV": "The film's conduction edge less the substrate's.", "work_of_separation_J_per_m2": "The energy to part the interface into two relaxed slabs, with the film still strained.", "shortest_distance_across_A": "The shortest distance between an atom of the substrate and one of the film.", "interface_dipole_eV": "How far joining raises the film's levels against the substrate's, from where a common vacuum level puts them."}, "search": ["the learned potential PET-MAD, with D3's dispersion, relaxed 32 placings, and has a work of separation of 2.03 J/m² for this one", "MgO ends, before relaxing and in one cell of its face, in MgO, MgO at 2.1 Å", "CuRhO₂ ends, before relaxing and in one cell of its face, in O, CuRh at 0.5 Å, O at 1.1 Å, O at 2.5 Å"], "other_endings": [], "bonding": "shortest distance across 1.97 Å (O–Mg, the film's atom first); contacts within 1.17 times their covalent radii and 0.7 Å of both atoms' shortest: O–Mg 5.7 per nm² at 1.97 Å, Rh–O 5.7 per nm² at 2.22 Å, Cu–Mg 5.7 per nm² at 3.06 Å", "structure": {"cell_A": [[2.959, 0.0, 0.0], [0.0, 5.918, 0.0], [0.0, 0.0, 53.76]], "symbols": "Mg O Mg O Mg O Mg O Mg O Mg O Mg O Mg O Mg O Mg O Mg O Mg O Mg O Mg O Mg O Mg O Mg O Mg O O Cu Rh O O Cu Rh O O Cu Rh O O Cu Rh O O Cu Rh O O Cu Rh O O Cu Rh O O Cu Rh O O Cu Rh O", "substrate_atoms": 36, "positions_from_the_learned_potential_A": [[2.96, 5.92, 6.72], [1.48, 1.48, 6.71], [1.48, 1.48, 8.81], [2.96, 5.92, 8.83], [2.96, 2.96, 10.9], [1.48, 1.48, 10.92], [1.48, 1.48, 13.0], [0.0, 2.96, 13.0], [0.0, 0.0, 15.1], [1.48, 1.48, 15.1], [1.48, 1.48, 17.19], [2.96, 0.0, 17.19], [0.0, 5.91, 19.29], [1.48, 1.48, 19.27], [1.48, 1.47, 21.37], [0.0, 5.9, 21.36], [0.0, 0.04, 23.5], [1.48, 1.45, 23.38], [2.96, 2.96, 6.72], [1.48, 4.44, 6.71], [1.48, 4.44, 8.81], [2.96, 2.96, 8.83], [2.96, 5.92, 10.9], [1.48, 4.44, 10.92], [1.48, 4.44, 13.0], [2.96, 5.92, 13.0], [0.0, 2.96, 15.1], [1.48, 4.44, 15.1], [1.48, 4.44, 17.19], [2.96, 2.96, 17.19], [0.0, 2.96, 19.29], [1.48, 4.44, 19.27], [1.48, 4.45, 21.39], [0.0, 2.98, 21.37], [0.0, 2.89, 23.48], [1.48, 4.5, 23.55], [2.95, 0.03, 47.05], [2.95, 1.67, 46.31], [1.47, 4.76, 46.51], [2.95, 3.44, 45.91], [1.48, 5.16, 44.55], [1.48, 1.0, 44.03], [2.95, 3.93, 43.93], [1.48, 2.68, 43.33], [2.95, 4.4, 41.93], [2.95, 0.19, 41.32], [1.48, 3.15, 41.33], [2.96, 1.9, 40.73], [1.47, 3.61, 39.34], [1.47, 5.32, 38.73], [2.96, 2.36, 38.73], [1.48, 1.11, 38.13], [2.95, 2.82, 36.74], [2.95, 4.53, 36.14], [1.48, 1.58, 36.14], [2.96, 0.33, 35.54], [1.47, 2.04, 34.15], [1.47, 3.75, 33.54], [2.96, 0.79, 33.55], [1.48, 5.46, 32.94], [2.95, 1.25, 31.55], [2.95, 2.96, 30.95], [1.48, 0.0, 30.95], [2.96, 4.67, 30.35], [1.48, 0.47, 28.96], [1.48, 2.17, 28.31], [2.96, 5.13, 28.35], [1.48, 3.91, 27.75], [2.96, 5.58, 26.33], [0.0, 1.45, 26.19], [1.48, 4.3, 25.77], [2.96, 3.05, 25.41]], "relaxed_positions_A": [[2.96, 5.92, 6.72], [1.48, 1.48, 6.71], [1.48, 1.48, 8.81], [2.96, 5.92, 8.83], [2.96, 2.96, 10.9], [1.48, 1.48, 10.92], [1.48, 1.48, 13.0], [0.0, 2.96, 13.0], [0.0, 0.0, 15.1], [1.48, 1.48, 15.1], [1.48, 1.48, 17.19], [2.96, 0.0, 17.19], [-0.0, 5.92, 19.29], [1.48, 1.48, 19.29], [1.48, 1.48, 21.39], [0.0, 5.9, 21.38], [-0.0, 0.05, 23.5], [1.48, 1.46, 23.41], [2.96, 2.96, 6.72], [1.48, 4.44, 6.71], [1.48, 4.44, 8.81], [2.96, 2.96, 8.83], [2.96, 5.92, 10.9], [1.48, 4.44, 10.92], [1.48, 4.44, 13.0], [2.96, 5.92, 13.0], [0.0, 2.96, 15.1], [1.48, 4.44, 15.1], [1.48, 4.44, 17.19], [2.96, 2.96, 17.19], [-0.0, 2.97, 19.29], [1.48, 4.44, 19.28], [1.48, 4.45, 21.39], [-0.0, 2.99, 21.4], [-0.0, 2.9, 23.51], [1.48, 4.5, 23.62], [2.95, -0.03, 47.13], [2.95, 1.61, 46.39], [1.47, 4.69, 46.59], [2.95, 3.38, 45.99], [1.48, 5.1, 44.63], [1.48, 0.94, 44.11], [2.96, 3.87, 44.01], [1.48, 2.62, 43.41], [2.96, 4.33, 42.01], [2.96, 0.12, 41.4], [1.48, 3.09, 41.41], [2.96, 1.84, 40.8], [1.48, 3.55, 39.41], [1.48, 5.26, 38.81], [2.96, 2.3, 38.81], [1.48, 1.05, 38.21], [2.96, 2.76, 36.82], [2.96, 4.47, 36.22], [1.48, 1.51, 36.22], [2.96, 0.26, 35.62], [1.48, 1.98, 34.23], [1.48, 3.69, 33.62], [2.96, 0.73, 33.62], [1.48, 5.4, 33.02], [2.96, 1.19, 31.63], [2.96, 2.9, 31.03], [1.48, -0.06, 31.03], [2.96, 4.61, 30.43], [1.48, 0.42, 29.05], [1.48, 2.12, 28.4], [2.96, 5.09, 28.43], [1.48, 3.86, 27.81], [2.96, 5.55, 26.44], [-0.0, 1.42, 26.24], [1.48, 4.28, 25.83], [2.96, 3.03, 25.47]], "largest_force_eV_per_A": 0.069}, "run_times": ["structure search with the learned potential PET-MAD and D3 (72 atoms): 123 s on 16 vCPUs (AMD EPYC).", "r²SCAN+rVV10 potentials and edges of a bulk crystal in our DFT code, 2 runs (2 to 4 atoms): 6 to 7 s each on 16 vCPUs (AMD EPYC, Intel Xeon).", "HSE06 band edges of a bulk crystal in our DFT code, 2 runs (2 to 4 atoms): 4 to 7 s each on 16 vCPUs (AMD EPYC).", "r²SCAN+rVV10 relaxation of a slab in our DFT code, 3 runs (36 to 72 atoms): 31 to 277 s each on 16 vCPUs (AMD EPYC).", "r²SCAN+rVV10 single point of a slab in our DFT code, 3 runs (36 to 72 atoms): 9 to 91 s each on 16 vCPUs (AMD EPYC)."]}